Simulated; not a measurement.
{"property": "nucleation of a metal on a surface: a small cluster, flat against heaped", "metal": "Nb", "atoms": 3, "substrate": "β-Si₃N₄(10-10) with 4.5 NH₂ and 4.5 NH per nm²", "series": ["Nb clusters on β-Si₃N₄(10-10) with 4.5 NH₂ and 4.5 NH per nm², by the number of atoms", "Clusters of 3 atoms on β-Si₃N₄(10-10) with 4.5 NH₂ and 4.5 NH per nm², by the metal", "Clusters of 3 Nb atoms, by the substrate"], "slab": "The slab was cut from the bulk crystal, with six planes of Si. Its lowest layers are held at the bulk's places, and their cut bonds are capped with H. Its top was annealed with the learned potential PET-MAD-S 1.6, and r²SCAN+rVV10 then chose among several forms. Its cell has 120 atoms.", "method": "Plane-wave PAW DFT, with a dipole correction, a 2×2 k-mesh and 0.03 eV of Gaussian smearing, from which the energies are extrapolated to none. r²SCAN+rVV10 (cutoff 510 eV) chose the structures. PBEsol (510 eV) and rev-vdW-DF2 (510 eV) relaxed those again wherever they give a value, with no wider search. All are on r²SCAN+rVV10's lattice. In the DFT code each final energy had a search for lower electronic states with collinear spins, which doesn't try every magnetic order. There is no spin–orbit, zero-point or thermal term, and no vibrations were calculated. The free atom is in each method's lowest state, which needn't be the real atom's.", "search": "The learned potentials PET-MAD-S v1.6.0 and PET-OMat-S v1.0.0 (with D3) and a third one relaxed 370 random, grown and altered starts, and any that split or came within 4.3 Å of its periodic image was dropped. r²SCAN+rVV10 at 450 eV on a 1×1 k-mesh shifted off Γ began to relax 21 of their low structures, and went on with 6, of which 4 had the full settings. A potential also chose some of the relaxations' steps, but every structure here ends on DFT's own forces (at most 0.06 eV/Å, or 0.08 in the other relaxed methods).", "definitions": "A cluster is heaped if an atom sits on top of others, or stands over 1.2 Å above one and clearly further from the slab, so an upright one counts. Any other is called flat, and can be tilted, puckered or even three-dimensional. Either may be a saddle. One under which a bond of the slab has parted counts apart, as reacted. Reactions, alloying and defects weren't searched for. But for their difference, the energies are of the lower of flat and heaped, and a positive binding is a gain.", "known_errors": "This method missed our own marks against measurements. In r²SCAN+rVV10, dimers' binding on metals had a median error of 47% (0.09 eV; always guessing the measured median gives 34%), too strong in 6 of 14, with the right sign in 10 of 11 changes over 0.1 eV. Lone atoms' binding, nearly all on metals, had a median error of 26% (0.53 eV; always guessing the measured median gives 15%), too strong in 21 of 26, with the right sign in 48 of 62 changes over 0.1 eV. Whether the flat cluster of six is the lower gave the observed wetting in 50 of 59 pairs, and wrongly said 'wets' in 9 and 'does not wet' in 0, while guessing that metals alone are wetted gets 50. No nitride, silica or passivated face was among these. A search of twice the effort from another seed, on 25 random pairs of this sort, ended over 0.1 eV lower for 8 of 129 structures and as much higher for 1 (by at most 1.2 eV, or 11% of that one's binding against free atoms). It found 6 forms that the first hadn't, and missed 3. With a denser mesh (and a metal one layer thicker) or a wider sheet, the binding per atom of 12 clusters of four against free atoms moved by at most 0.09 eV (2%). Heaped less flat moved by at most 0.11 eV (10% of its mean size), but for one case whose new search missed the lowest heap, by 2.0 eV.", "doubts": ["Some of these results are doubtful; see the notes after them."], "note": "Its flat form's atoms differ in height by 1.4 Å, so that form isn't a level layer.", "energies_eV": {"heaped less flat, for the whole cluster (positive if flat is lower)": {"r²SCAN+rVV10": 0.46, "PBEsol": 0.59, "rev-vdW-DF2": 0.45}, "binding per atom, against lone adatoms": {"r²SCAN+rVV10": 1.84, "PBEsol": 2.65, "rev-vdW-DF2": 2.46}, "binding of the last atom, against a lone adatom": {"r²SCAN+rVV10": 3.02, "PBEsol": 4.1, "rev-vdW-DF2": 3.73}, "energy per atom over the bulk metal": {"r²SCAN+rVV10": 3.18, "PBEsol": 3.17, "rev-vdW-DF2": 3.06}, "binding per atom, against free atoms": {"r²SCAN+rVV10": 3.58, "PBEsol": 4.53, "rev-vdW-DF2": 4.28}}, "agreement_on_the_sign": {"heaped less flat, for the whole cluster (positive if flat is lower)": "all 3 methods agree", "binding per atom, against lone adatoms": "all 3 methods agree"}, "reacted_over_the_lowest_intact_in_r²SCAN+rVV10_eV": -2.3, "structures_in_r²SCAN+rVV10": {"surface_cell_ang": [[11.56, 0.0], [-1.57, 11.45]], "flat": {"shape": "planar", "raised_atoms": 0, "distances_between_neighbours_ang": [2.33, 2.45, 2.51], "each_atom's_nearest_in_the_slab_ang": ["N 2.21, N 2.44", "N 2.27", "N 2.26"], "heights_over_the_clean_slab's_highest_atom_but_H_ang": [1.11, -0.3, 1.1], "largest_move_of_a_slab_atom_but_H_ang": 1.69, "bader_charge_e": 0.96, "atoms'_Hirshfeld_moments_muB": [0.4, 0.4, 0.1], "moment_of_the_cell_muB": 1.0, "highest_filled_and_lowest_empty_level_on_the_mesh_from_the_vacuum_eV": [-3.07, -2.09], "binding_within_the_cluster_lifted_off_and_frozen_eV": 7.07, "binding_of_that_frozen_cluster_to_the_slab_eV": 3.66, "distance_to_its_periodic_image_ang": 9.1, "atoms_from_its_middle_ang": ["Nb 1.36 0.23 0.47", "Nb -0.26 -0.95 -0.94", "Nb -1.10 0.71 0.46"], "nearest_slab_atoms_ang": ["N 2.01 2.05 -0.61", "N -1.20 2.69 -0.61", "N 0.00 -0.22 -3.08", "N 3.10 -1.10 -0.59", "Si 1.18 1.04 -2.02", "H 2.69 -1.99 -0.32", "H -2.10 3.12 -0.33", "H -0.49 3.29 -0.18", "H -2.84 -1.11 -1.91", "H 3.01 2.13 -0.75", "N -0.45 -3.01 -2.85", "Si 0.56 -1.77 -3.55", "H 1.66 2.97 -0.37", "H 4.01 -1.04 -0.13", "H 0.13 -3.62 -2.27", "Si -1.64 0.12 -3.52", "N -2.69 -1.09 -2.91"]}, "heaped": {"shape": "planar", "raised_atoms": 1, "distances_between_neighbours_ang": [2.17, 2.47, 2.57], "each_atom's_nearest_in_the_slab_ang": ["H 2.17, N 2.38, N 2.42, N 2.47", "H 2.59, H 2.85", "N 2.55, H 2.85, H 2.91"], "heights_over_the_clean_slab's_highest_atom_but_H_ang": [-0.43, 1.25, 0.99], "largest_move_of_a_slab_atom_but_H_ang": 0.73, "bader_charge_e": 0.32, "atoms'_Hirshfeld_moments_muB": [0.4, 0.7, -0.2], "moment_of_the_cell_muB": 1.0, "highest_filled_and_lowest_empty_level_on_the_mesh_from_the_vacuum_eV": [-3.2, -2.27], "binding_within_the_cluster_lifted_off_and_frozen_eV": 7.1, "binding_of_that_frozen_cluster_to_the_slab_eV": 3.17, "distance_to_its_periodic_image_ang": 9.4, "atoms_from_its_middle_ang": ["Nb -0.24 -1.08 -1.03", "Nb -0.94 0.73 0.64", "Nb 1.18 0.35 0.39"], "nearest_slab_atoms_ang": ["H -1.30 0.59 -1.92", "N 1.27 -1.50 -2.82", "N -0.88 0.35 -2.88", "N -1.85 -2.91 -0.62", "N 2.63 2.22 -0.56", "H 1.88 -2.09 -2.23", "H 0.06 3.25 -0.25", "H 2.12 2.99 -0.15", "H 3.99 -0.10 -0.23", "H 3.53 2.13 -0.10", "H -2.69 -2.60 -0.14", "H -1.45 -3.72 -0.16", "Si -2.14 -3.21 -2.33", "N -0.53 -3.62 -2.86", "N -2.77 -1.69 -2.88", "Si 0.37 -2.57 -3.89", "Si -1.85 -0.65 -3.89", "H -3.77 -0.89 -0.13"]}, "reacted": {"shape": "planar", "distances_between_neighbours_ang": [2.28, 2.52, 2.58], "each_atom's_nearest_in_the_slab_ang": ["H 1.91, H 1.97, N 2.09", "H 1.91, N 2.09, N 2.34", "H 1.96, N 2.34"], "heights_over_the_clean_slab's_highest_atom_but_H_ang": [1.77, -0.51, 0.79], "slab_bonds_parted": {"H–N": 2}, "largest_move_of_a_slab_atom_but_H_ang": 0.48, "bader_charge_e": 2.32, "atoms'_Hirshfeld_moments_muB": [-0.1, -0.1, 1.0], "moment_of_the_cell_muB": 1.0, "highest_filled_and_lowest_empty_level_on_the_mesh_from_the_vacuum_eV": [-2.91, -2.24], "distance_to_its_periodic_image_ang": 9.7, "atoms_from_its_middle_ang": ["Nb 0.80 0.08 1.09", "Nb 0.33 -0.89 -1.19", "Nb -1.12 0.81 0.10"], "nearest_slab_atoms_ang": ["H 0.81 -1.78 0.43", "H -0.48 1.25 1.90", "N 1.78 0.53 -0.70", "N -0.27 2.85 -0.65", "N 1.10 -0.01 -3.22", "N -1.53 -0.88 -2.90", "N 0.64 -2.77 -2.89", "H -2.14 -0.53 -2.16", "H 0.58 2.93 -0.11", "H -0.97 3.53 -0.32", "H 1.22 -3.36 -2.30", "Si -0.55 0.38 -3.61", "Si 2.13 1.09 -2.25", "Si 1.70 -1.58 -3.64", "H 3.42 -0.81 -0.23"]}}, "lone_adatom": {"binding_against_the_free_atom_eV": {"r²SCAN+rVV10": 1.74, "PBEsol": 1.88, "rev-vdW-DF2": 1.82}, "in_r²SCAN+rVV10": {"each_atom's_nearest_in_the_slab_ang": ["N 2.31, N 2.34"], "heights_over_the_clean_slab's_highest_atom_but_H_ang": [0.62], "largest_move_of_a_slab_atom_but_H_ang": 0.21, "bader_charge_e": 0.13, "atoms'_Hirshfeld_moments_muB": [4.1], "moment_of_the_cell_muB": 5.0, "highest_filled_and_lowest_empty_level_on_the_mesh_from_the_vacuum_eV": [-2.43, -1.79]}}, "free_atom's_unpaired_electrons": {"r²SCAN+rVV10": 5.0, "PBEsol": 5.0, "rev-vdW-DF2": 5.0, "HSE06+D3(BJ)": 5.0}, "bulk_metal_cohesive_energy_eV": {"r²SCAN+rVV10": 6.76, "PBEsol": 7.7, "rev-vdW-DF2": 7.34}, "clean_slab_in_r²SCAN+rVV10": {"band_edges_from_the_vacuum_on_a_2x2_mesh_through_Gamma_eV": [-4.8, -0.71]}, "other_runs": "Those of the lone adatom, the clean slab and the other references are in this pair's record of two atoms, and each smaller cluster's in its own.", "notes_on_the_results": {"doubts": ["Under the flat cluster of 2, a slab atom over 4.5 Å away moved by 1.4 Å, so its energy may include a change of the surface itself.", "Under the heaped cluster of 2, a slab atom over 4.5 Å away moved by 1.3 Å, so its energy may include a change of the surface itself.", "Under the heaped cluster, a slab atom over 4.5 Å away moved by 1.2 Å, so its energy may include a change of the surface itself.", "With 1, 2 and 3 Nb a reacted structure lies lower in r²SCAN+rVV10, so the intact ones that the energies use are only metastable.", "The program questioned the state or energy of the free atom in PBEsol (fractionally_occupied_shell) and the free atom in rev-vdW-DF2 (fractionally_occupied_shell)."]}, "run_times": ["relaxations with a learned potential, and not DFT, 4 runs (123 atoms): 1 to 30 s each on one shared H100.", "search for a cluster's structures on the learned potential PET-MAD-S v1.6.0 (123 atoms): 1,538 s on 8 vCPUs (AMD EPYC).", "search for a cluster's structures on the learned potential PET-OMat-S v1.0.0 (123 atoms): 1,016 s on 8 vCPUs (AMD EPYC).", "r²SCAN+rVV10 points of a first look at a cluster, in the DFT code, 9 runs (123 atoms): 14 to 19 s each on one H100.", "r²SCAN+rVV10 points of a first look at a cluster (first steps chosen on PET-MAD-S v1.6.0, corrected to them), in the DFT code, 4 runs (123 atoms): 27 to 40 s each on one H100.", "r²SCAN+rVV10 points of a first look at a cluster (first steps chosen on PET-OMat-S v1.0.0, corrected to them), in the DFT code, 8 runs (123 atoms): 23 to 29 s each on one H100.", "r²SCAN+rVV10 points that relax a cluster, in the DFT code, 4 runs (123 atoms): 17 to 47 s each on one H100.", "r²SCAN+rVV10 points that relax a cluster (first steps chosen on PET-OMat-S v1.0.0, corrected to them), in the DFT code (123 atoms): 28 s on one H100.", "r²SCAN+rVV10 points that relax a cluster (first steps chosen on PET-MAD-S v1.6.0, corrected to them), in the DFT code (123 atoms): 58 s on one H100.", "r²SCAN+rVV10 points that relax a cluster, with the search for lower states, in the DFT code, 4 runs (123 atoms): 29 to 87 s each on one H100.", "PBEsol points that relax a cluster, with the search for lower states, in the DFT code, 2 runs (123 atoms): 31 to 39 s each on one H100.", "rev-vdW-DF2 points that relax a cluster, with the search for lower states, in the DFT code, 2 runs (123 atoms): 36 to 61 s each on one H100.", "r²SCAN+rVV10 single points of a cluster lifted off its slab, with the search for lower states, in the DFT code, 2 runs (3 atoms): 11 to 13 s each on one H100."]}